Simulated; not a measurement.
{"material": "C2/c SrAl₄O₇(100) on P4₂/mnm MgH₂(101)", "family": "junctions of semiconductors and insulators", "design": {"substrate": "MgH2", "film": "SrAl4O7", "fit": 1}, "method": "One abrupt interface between two stoichiometric slabs in vacuum, at 0 K, with the film strained to the substrate. Indices are on the axes of each space group's standard setting. Each crystal was relaxed beforehand in r²SCAN+rVV10 in VASP. The learned potential PET-MAD ranked its faces and endings, and with D3 chose the arrangement, and but for magnetic metals and some other magnets set the film's thinning and inner displacements and each slab's far face, which DFT holds as they are. r²SCAN+rVV10 in our DFT code (PAW, 480 eV, dipole correction) relaxed up to 6 Å on each side of the interface, and the same atoms of each slab alone, for up to three pairs of endings. The values are those of the pair with the highest work of separation less the cost of its two cuts, which is the potential's less what the bare slabs gain in DFT. Band edges are those of the unstrained bulk crystals in HSE06, plus any spin–orbit shift from r²SCAN in VASP, lined up by the atoms' potentials in each slab's middle, and followed to the interface along any field there.", "check_against_measurements": {"summary": "The valence offsets were compared with published measurements on 103 pairs, whatever face was measured, and the conduction offsets on 40, many of them derived from measured gaps. They were 0.91 and 0.93 eV off (root mean square). Half of the valence offsets were within 0.38 eV, but 19 missed by over 1 eV, and the worst by 3.9 eV. Sorted afterwards, those with a face that is said to be made neutral by a partly filled plane, or with a warning of a field, did no better than predicting no change, and those with a gap of over 6 eV were about 1.2 eV off. The work and the dipole are unchecked. About a fifth of the library was added after this comparison: most of its magnets, ordered alloys and semimetals, every crystal of over 24 atoms, and those with Pr, Nd or a noble gas.", "properties": {"valence offset": {"bar": "missed, with a mean error in a change of 0.92 eV, against a bar of 0.35 and 1.76 for predicting no change", "least_change_taken_as_resolved": "0.95 eV"}, "conduction offset": {"bar": "missed, with a mean error in a change of 0.70 eV, against a bar of 0.35 and 1.42 for predicting no change", "least_change_taken_as_resolved": "0.95 eV"}}}, "warnings": ["Nothing tests how far the two crystals would react in time, or whether this interface could be grown. Other faces, endings or oxygen contents can give very different values."], "caution": "Some of these results are doubtful; see the notes after them.", "substrate": {"formula": "MgH2", "space_group": "P4_2/mnm", "lattice_lengths_A": [4.468, 4.468, 2.988], "face": "(101)", "cells_in_the_ending": 1, "outer_planes_before_relaxing": "H₂, Mg₂ at 0.8 Å, H₂ at 1.5 Å, H₂ at 2.5 Å", "on_the_relaxed_bare_face": "each element's outermost atom lies at a depth of 0.0 Å for H and 0.8 Å for Mg", "hse06_gap_eV": 4.88, "r2scan_rvv10_gap_without_spin_orbit_coupling_eV": 4.37, "spin_orbit_coupling_included": false, "bare_ionisation_energy_eV": 6.84, "bare_electron_affinity_eV": 1.96}, "film": {"formula": "SrAl4O7", "space_group": "C2/c", "lattice_lengths_A": [13.008, 9.011, 5.534], "face": "(100)", "cells_in_the_ending": 1, "outer_planes_before_relaxing": "SrO, Al₂O₄ at 1.5 Å, Al₂O₂ at 2.2 Å (the cut goes through a plane of Sr₂O₂, and leaves it partly filled, with SrO)", "on_the_relaxed_bare_face": "each element's outermost atom lies at a depth of 0.0 Å for O, 0.2 Å for Sr and 1.1 Å for Al", "note": "The lattice lengths are the unstrained crystal's, and the bare levels the strained film's.", "hse06_gap_eV": 5.59, "r2scan_rvv10_gap_without_spin_orbit_coupling_eV": 4.42, "spin_orbit_coupling_included": true, "bare_ionisation_energy_eV": 6.05, "bare_electron_affinity_eV": 0.46}, "fit": "1 cell of SrAl₄O₇(100) on 2 of MgH₂(101), with [001] along [10-1], in 48.0 Å² and 168 atoms; the film is strained by −0.9% and −2.9% in the plane and +1.5% along its normal", "values": {"valence_offset_eV": -0.41, "conduction_offset_eV": 0.3, "work_of_separation_J_per_m2": 1.1, "shortest_distance_across_A": 1.68, "interface_dipole_eV": -1.21, "alignment": "straddling (type I), with the lower conduction edge in MgH₂ and the higher valence edge in MgH₂"}, "standard_errors": {}, "definitions": {"valence_offset_eV": "The film's valence edge less the substrate's.", "conduction_offset_eV": "The film's conduction edge less the substrate's.", "work_of_separation_J_per_m2": "The energy to part the interface into two relaxed slabs, with the film still strained.", "shortest_distance_across_A": "The shortest distance between an atom of the substrate and one of the film.", "interface_dipole_eV": "How far joining raises the film's levels against the substrate's, from where a common vacuum level puts them."}, "search": ["the learned potential PET-MAD, with D3's dispersion, relaxed 32 placings, and has a work of separation of 1.17 J/m² for this one", "MgH₂ ends, before relaxing and in one cell of its face, in H₂, Mg₂ at 0.8 Å, H₂ at 1.5 Å, H₂ at 2.5 Å", "SrAl₄O₇ ends, before relaxing and in one cell of its face, in SrO, Al₂O₄ at 1.5 Å, Al₂O₂ at 2.2 Å (the cut goes through a plane of Sr₂O₂, and leaves it partly filled, with SrO)"], "other_endings": [], "bonding": "shortest distance across 1.68 Å (Al–H, the film's atom first); contacts within 1.17 times their covalent radii and 0.7 Å of both atoms' shortest: Al–H 2.1 per nm² at 1.68 Å, O–Mg 6.2 per nm² at 1.92–2.06 Å, Sr–H 6.2 per nm² at 2.48–2.64 Å", "structure": {"cell_A": [[0.0, 5.374, 0.0], [-8.935, 0.0, 0.0], [0.0, 0.0, 51.2]], "symbols": "H H Mg Mg H H H H Mg Mg H H H H Mg Mg H H H H Mg Mg H H H H Mg Mg H H H H Mg Mg H H H H Mg Mg H H H H Mg Mg H H H H Mg Mg H H H H Mg Mg H H H H Mg Mg H H H H Mg Mg H H H H Mg Mg H H H H Mg Mg H H H H Mg Mg H H H H Mg Mg H H Sr O O O Al Al O O Al Al O O O O Al Al O O Al Al O O Sr Sr O O O O Al Al O O Al Al O O O O Al Al O O Al Al O O Sr Sr O O O O Al Al O O Al Al O O O O Al Al O O Al Al O O Sr O", "substrate_atoms": 96, "positions_from_the_learned_potential_A": [[-3.08, 5.19, 6.55], [-3.62, 2.51, 6.55], [-4.29, 0.99, 7.37], [-2.41, 3.68, 7.37], [-1.39, 2.02, 8.02], [-0.84, 4.71, 8.02], [-3.09, 3.5, 9.13], [-3.6, 0.81, 9.13], [-4.5, 4.61, 9.81], [-2.2, 1.92, 9.81], [-1.38, 0.35, 10.56], [-0.86, 3.04, 10.57], [-3.08, 1.83, 11.55], [-3.62, 4.51, 11.55], [-4.47, 2.93, 12.29], [-2.23, 0.24, 12.29], [-1.36, 4.06, 13.05], [-0.87, 1.37, 13.05], [-3.11, 0.14, 14.02], [-3.6, 2.82, 14.02], [-4.47, 1.27, 14.77], [-2.23, 3.96, 14.77], [-1.36, 2.4, 15.53], [-0.87, 5.09, 15.53], [-3.11, 3.85, 16.5], [-3.6, 1.16, 16.5], [-4.47, 4.98, 17.26], [-2.23, 2.3, 17.26], [-1.36, 0.74, 18.01], [-0.87, 3.43, 18.01], [-3.11, 2.19, 18.98], [-3.6, 4.88, 18.98], [-4.47, 3.32, 19.74], [-2.23, 0.63, 19.74], [-1.34, 4.46, 20.5], [-0.82, 1.73, 20.37], [-3.22, 0.49, 21.45], [-3.55, 3.2, 21.43], [-4.44, 1.76, 22.3], [-2.23, 4.31, 22.25], [-1.31, 2.73, 22.66], [-1.08, 0.26, 22.85], [-3.07, 4.03, 24.01], [-3.47, 1.31, 23.94], [-4.68, 4.91, 24.3], [-1.57, 1.67, 24.14], [-1.37, 0.41, 25.39], [-0.64, 3.17, 25.22], [-7.55, 5.19, 6.55], [-8.09, 2.51, 6.55], [-8.75, 0.99, 7.37], [-6.88, 3.68, 7.37], [-5.86, 2.02, 8.02], [-5.31, 4.71, 8.02], [-7.56, 3.5, 9.13], [-8.07, 0.81, 9.13], [-0.03, 4.61, 9.81], [-6.67, 1.92, 9.81], [-5.85, 0.35, 10.56], [-5.33, 3.04, 10.57], [-7.55, 1.83, 11.55], [-8.09, 4.51, 11.55], [0.0, 2.93, 12.29], [-6.7, 0.24, 12.29], [-5.83, 4.06, 13.05], [-5.34, 1.37, 13.05], [-7.57, 0.14, 14.02], [-8.06, 2.82, 14.02], [0.0, 1.27, 14.77], [-6.7, 3.96, 14.77], [-5.83, 2.4, 15.53], [-5.34, 5.09, 15.53], [-7.57, 3.85, 16.5], [-8.06, 1.16, 16.5], [0.0, 4.98, 17.26], [-6.7, 2.3, 17.26], [-5.83, 0.74, 18.01], [-5.34, 3.43, 18.01], [-7.57, 2.19, 18.98], [-8.06, 4.88, 18.98], [0.0, 3.32, 19.74], [-6.7, 0.63, 19.74], [-5.81, 4.47, 20.56], [-5.42, 1.83, 20.59], [-7.61, 0.37, 21.41], [-7.98, 3.14, 21.45], [-8.86, 1.54, 22.02], [-6.76, 4.29, 22.31], [-5.48, 3.18, 23.18], [-5.64, 0.38, 23.0], [-7.47, 4.15, 24.3], [-8.33, 1.56, 23.81], [-8.61, 5.06, 25.68], [-7.59, 2.45, 25.27], [-7.3, 0.85, 26.0], [-5.06, 1.99, 26.04], [-2.96, 1.59, 44.43], [-0.72, 0.56, 44.65], [-4.49, 3.06, 43.46], [-5.07, 0.5, 43.67], [-0.96, 4.68, 43.36], [-8.73, 1.6, 43.54], [-2.59, 5.07, 42.97], [-7.28, 2.43, 43.65], [-4.26, 4.63, 42.82], [-5.77, 1.95, 43.02], [-0.99, 2.89, 42.9], [-8.65, 0.19, 42.45], [-4.71, 4.49, 41.11], [-5.66, 1.8, 41.17], [-1.41, 2.89, 41.01], [-8.71, 0.22, 40.72], [-2.96, 2.34, 40.48], [-7.26, 5.15, 39.96], [-4.58, 2.92, 40.28], [-5.65, 0.29, 40.21], [-0.99, 4.41, 40.29], [-0.3, 1.79, 40.24], [-7.85, 3.22, 38.7], [-2.25, 0.52, 38.71], [-5.27, 3.22, 38.7], [-4.84, 0.53, 38.71], [-0.21, 4.71, 37.18], [-0.96, 2.02, 37.18], [-5.59, 0.89, 37.18], [-4.51, 3.57, 37.18], [-7.2, 1.46, 37.1], [-2.9, 4.14, 37.1], [-8.73, 0.89, 36.53], [-1.37, 3.58, 36.53], [-5.58, 4.7, 36.3], [-4.52, 2.01, 36.3], [-0.06, 0.8, 34.76], [-1.12, 3.49, 34.77], [-5.84, 4.61, 34.53], [-4.26, 1.92, 34.53], [-7.37, 4.04, 33.97], [-2.74, 1.36, 33.96], [-0.05, 4.61, 33.88], [-1.12, 1.93, 33.89], [-5.43, 0.79, 33.89], [-4.68, 3.48, 33.89], [-3.38, 4.97, 32.36], [-6.72, 2.27, 32.36], [-0.8, 4.97, 32.36], [-0.37, 2.28, 32.36], [-4.65, 1.15, 30.8], [-5.38, 3.83, 30.82], [-1.1, 2.58, 30.8], [-0.0, 5.25, 30.86], [-2.68, 3.23, 30.57], [-7.36, 0.52, 30.83], [-4.27, 2.69, 30.09], [-5.83, 0.02, 30.21], [-1.11, 0.96, 30.01], [-8.83, 3.67, 29.98], [-4.7, 2.69, 28.32], [-5.81, 0.01, 28.45], [-1.48, 0.88, 28.27], [-8.75, 3.55, 28.2], [-3.09, 0.55, 27.78], [-7.36, 3.38, 27.11], [-4.72, 0.99, 27.35], [-5.73, 3.89, 27.47], [-1.02, 2.43, 27.75], [-0.49, 5.01, 27.56], [-2.62, 3.8, 26.61], [-4.88, 4.76, 26.2]], "relaxed_positions_A": [[-3.08, 5.19, 6.55], [-3.62, 2.51, 6.55], [-4.29, 0.99, 7.37], [-2.41, 3.68, 7.37], [-1.39, 2.02, 8.02], [-0.84, 4.71, 8.02], [-3.09, 3.5, 9.13], [-3.6, 0.81, 9.13], [-4.5, 4.61, 9.81], [-2.2, 1.92, 9.81], [-1.38, 0.35, 10.56], [-0.86, 3.04, 10.57], [-3.08, 1.83, 11.55], [-3.62, 4.51, 11.55], [-4.47, 2.93, 12.29], [-2.23, 0.24, 12.29], [-1.36, 4.06, 13.05], [-0.87, 1.37, 13.05], [-3.11, 0.14, 14.02], [-3.6, 2.82, 14.02], [-4.47, 1.27, 14.77], [-2.23, 3.96, 14.77], [-1.36, 2.4, 15.53], [-0.87, 5.09, 15.53], [-3.11, 3.85, 16.5], [-3.6, 1.16, 16.5], [-4.47, 4.98, 17.26], [-2.23, 2.3, 17.26], [-1.36, 0.74, 18.01], [-0.87, 3.43, 18.01], [-3.11, 2.19, 18.98], [-3.6, 4.88, 18.98], [-4.47, 3.32, 19.74], [-2.23, 0.63, 19.74], [-1.34, 4.46, 20.5], [-0.82, 1.73, 20.39], [-3.22, 0.49, 21.44], [-3.55, 3.2, 21.43], [-4.44, 1.76, 22.3], [-2.23, 4.31, 22.24], [-1.29, 2.75, 22.67], [-1.07, 0.26, 22.85], [-3.07, 4.07, 24.02], [-3.48, 1.35, 23.96], [-4.71, 4.89, 24.32], [-1.58, 1.65, 24.13], [-1.39, 0.41, 25.4], [-0.63, 3.19, 25.25], [-7.55, 5.19, 6.55], [-8.09, 2.51, 6.55], [-8.75, 0.99, 7.37], [-6.88, 3.68, 7.37], [-5.86, 2.02, 8.02], [-5.31, 4.71, 8.02], [-7.56, 3.5, 9.13], [-8.07, 0.81, 9.13], [-0.03, 4.61, 9.81], [-6.67, 1.92, 9.81], [-5.85, 0.35, 10.56], [-5.33, 3.04, 10.57], [-7.55, 1.83, 11.55], [-8.09, 4.51, 11.55], [0.0, 2.93, 12.29], [-6.7, 0.24, 12.29], [-5.83, 4.06, 13.05], [-5.34, 1.37, 13.05], [-7.57, 0.14, 14.02], [-8.06, 2.82, 14.02], [0.0, 1.27, 14.77], [-6.7, 3.96, 14.77], [-5.83, 2.4, 15.53], [-5.34, 5.09, 15.53], [-7.57, 3.85, 16.5], [-8.06, 1.16, 16.5], [0.0, 4.98, 17.26], [-6.7, 2.3, 17.26], [-5.83, 0.74, 18.01], [-5.34, 3.43, 18.01], [-7.57, 2.19, 18.98], [-8.06, 4.88, 18.98], [0.0, 3.32, 19.74], [-6.7, 0.63, 19.74], [-5.81, 4.47, 20.55], [-5.42, 1.83, 20.59], [-7.61, 0.38, 21.41], [-7.97, 3.13, 21.45], [-8.85, 1.54, 22.03], [-6.76, 4.28, 22.29], [-5.48, 3.18, 23.19], [-5.64, 0.37, 23.0], [-7.45, 4.17, 24.32], [-8.35, 1.57, 23.84], [-8.62, 5.08, 25.72], [-7.62, 2.47, 25.31], [-7.32, 0.87, 26.03], [-5.03, 2.0, 26.06], [-2.96, 1.6, 44.44], [-0.72, 0.57, 44.67], [-4.49, 3.07, 43.47], [-5.06, 0.51, 43.69], [-0.95, 4.69, 43.37], [-8.73, 1.61, 43.56], [-2.58, 5.08, 42.99], [-7.27, 2.43, 43.67], [-4.25, 4.64, 42.84], [-5.76, 1.96, 43.03], [-0.98, 2.9, 42.92], [-8.64, 0.19, 42.47], [-4.71, 4.5, 41.13], [-5.66, 1.81, 41.19], [-1.4, 2.89, 41.03], [-8.71, 0.23, 40.74], [-2.96, 2.35, 40.5], [-7.25, 5.16, 39.98], [-4.57, 2.92, 40.3], [-5.65, 0.3, 40.23], [-0.99, 4.42, 40.31], [-0.3, 1.79, 40.25], [-7.84, 3.23, 38.72], [-2.25, 0.53, 38.73], [-5.26, 3.23, 38.72], [-4.84, 0.54, 38.72], [-0.2, 4.72, 37.2], [-0.96, 2.03, 37.2], [-5.59, 0.9, 37.2], [-4.51, 3.58, 37.19], [-7.2, 1.47, 37.11], [-2.9, 4.15, 37.12], [-8.73, 0.9, 36.55], [-1.37, 3.59, 36.55], [-5.58, 4.7, 36.32], [-4.51, 2.01, 36.32], [-0.05, 0.81, 34.78], [-1.11, 3.5, 34.78], [-5.84, 4.61, 34.55], [-4.26, 1.93, 34.55], [-7.36, 4.05, 33.98], [-2.73, 1.37, 33.98], [-0.04, 4.62, 33.9], [-1.12, 1.94, 33.91], [-5.43, 0.8, 33.91], [-4.67, 3.48, 33.9], [-3.38, 4.98, 32.38], [-6.72, 2.28, 32.38], [-0.8, 4.98, 32.38], [-0.37, 2.29, 32.38], [-4.66, 1.16, 30.84], [-5.38, 3.84, 30.86], [-1.1, 2.58, 30.82], [-0.0, 5.25, 30.87], [-2.68, 3.23, 30.61], [-7.36, 0.52, 30.85], [-4.27, 2.7, 30.12], [-5.83, 0.02, 30.23], [-1.12, 0.96, 30.04], [-8.83, 3.66, 30.0], [-4.71, 2.68, 28.35], [-5.8, 0.0, 28.47], [-1.48, 0.88, 28.3], [-8.76, 3.55, 28.22], [-3.09, 0.53, 27.81], [-7.36, 3.37, 27.14], [-4.72, 0.99, 27.37], [-5.73, 3.88, 27.49], [-1.03, 2.44, 27.78], [-0.48, 5.02, 27.58], [-2.62, 3.8, 26.6], [-4.88, 4.76, 26.23]], "largest_force_eV_per_A": 0.059}, "notes_on_the_results": {"warnings": ["SrAl₄O₇'s bare levels, and so the dipole, are those of its partly filled plane, and may be far from a real surface's. So may the line-up, where the crystals hardly bond.", "The joined cell has rearranged, moving an atom of H in MgH₂ by 1.9 Å, and another search could end elsewhere.", "The crystals have begun to react or mix, and the values include that. These atoms have lost at least half of their shortest bonds to their own crystal, and are bonded to the other: 1 H of MgH₂ (from Mg to Al)."]}, "run_times": ["structure search with the learned potential PET-MAD and D3 (168 atoms): 525 s on 16 vCPUs (AMD EPYC).", "r²SCAN+rVV10 potentials and edges of a bulk crystal in our DFT code, 2 runs (6 to 24 atoms): 4 to 6 s each on 16 vCPUs (AMD EPYC).", "HSE06 band edges of a bulk crystal in our DFT code, 2 runs (6 to 24 atoms): 4 to 15 s each on 16 vCPUs (AMD EPYC).", "r²SCAN+rVV10 relaxation of a slab in our DFT code, 3 runs (72 to 168 atoms): 43 to 151 s each on 16 vCPUs (Intel Xeon).", "r²SCAN+rVV10 single point of a slab in our DFT code, 3 runs (72 to 168 atoms): 43 to 143 s each on 16 vCPUs (Intel Xeon)."]}